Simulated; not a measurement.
{"reaction": "Mo(cyclo[CH2CHCHCHCHCHCH])(CO)2 + Si(CH3)(OSiH3)3 → Mo(cyclo[CH2CHCHCHCHCHCH])(Si(OSiH3)3)(CH3)(CO)2", "site": "Si(CH3)(OSiH3)3 stands for a methyl. The surface is a low-k SiOCH.", "fragment": "Mo(cyclo[CH2CHCHCHCHCHCH])(CO)2 is a fragment of the precursor Mo(cyclo[CH2CHCHCHCHCHCH])(CO)3, and the cost of making it is left out.", "what": "Oxidative addition. It breaks Si–C, and makes Mo–Si and Mo–C.", "about": "In area-selective deposition, unwanted growth often starts at a few sites or flaws of the surface that should stay bare. This is one first reaction at such a site, of a precursor, a fragment of one, an inhibitor, a co-reactant or a by-product. The second reactant is a small molecule that stands for one site of a surface, and its other groups only cap the bonds that would go on into the solid. It's free in the gas, so it lacks the solid's stiffness, crowding and neighbouring sites, and a cap that bends round and binds can set a value or a trend. Each molecule is taken as a monomer, though some dimerise, as many of Al's do. The entropies and rates are those of two free molecules, so they don't give a chance of sticking to a surface. The reaction was listed by rule, so the same pair may react faster in another way, and its molecules may never have been made. A complex may be held by a cap, and needn't be the lowest. Formulas show which atoms were joined at the start, and no multiple bonds.", "method": {"program": "PySCF 2.15.1, in Gaussian basis sets with density fitting. Elements beyond Kr have scalar-relativistic core potentials, and lighter ones no relativity.", "search": "The learned potential OrbMol-v2 searched each molecule's shapes, conformers and spins. It sought the path from random guesses with the bonds half made, and by drawing the free molecules together, and followed each saddle down on both sides. Isomers of one complex are taken to interconvert freely.", "structures": "The lowest few forms of each molecule and the lowest path's saddles were relaxed in ωB97X-D3(BJ), in def2-TZVP with def2-SVP on C and H. So were that path's intermediates, and the reactants' complex and the deepest one where the potential binds them by over 34 kJ/mol, in one whole spin. That functional also gave the harmonic vibrations (by finite differences), the dipoles, the Mayer bond orders and the Hirshfeld charges, whose free atoms are spherical, spin-restricted Hartree–Fock ones.", "energies": "Single points on those structures in def2-TZVPD, with no counterpoise correction. ωB97M-V is the main method, and each molecule has the spin that is lowest in it. Open shells are unrestricted, and so is a singlet saddle, pair's complex or molecule with a partly filled d shell, where ωB97X-D3(BJ) finds that lower. Those states were tested for stability only in that functional, from which the others start. The d⁰ molecules of Cr, Ru and Os were tested too, unless a doubt says otherwise, but are taken as open shells only where all four functionals prefer that by 8 kJ/mol or more, since exact exchange favours it. Other singlet molecules are restricted and untested. r²SCAN has no exact exchange, and usually puts barriers too low. Spin–orbit coupling is left out, but for the levels of free O, OH and halogen atoms, which are from separate first-order PBE0 runs in our DFT code.", "thermal_terms": "Ideal gases at 1 bar, of rigid rotors with unscaled harmonic vibrations, each in one conformer. The entropy of modes under about 100 cm⁻¹ is damped by Grimme's formula. All the methods share these terms.", "rates": "Transition-state theory from the free reactants over each saddle, with Eckart's tunnelling. That is in series with their meeting, as hard spheres 5 Å across, and with the products' parting, by detailed balance with such a meeting (or for a single product, with its falling apart at kT/h). They're forward rates, in the limit of high pressure, with any complex in a steady state. An error of 10 kJ/mol changes one eightfold at 300 °C. The shared entropies' error can be tenfold too, and isn't in the spread."}, "known_errors": ["Against measurements on small molecules, ωB97M-V missed three of our five marks. Its reaction enthalpies are off by 7 kJ/mol on average (8%) in 27 cases with no transition metal, which passed, and by 20 (24%) in 14 with one, which missed. Its 16 rates of abstraction are off threefold on average, which passed. Its 12 other rates are off twentyfold, and their changes between like cases by 106%, which missed. The worst are its only two of transition metals: Ti(NMe2)4 with NH3 is ten million times too slow, for no known reason, and Fe(CO)4 with H2, which changes spin, 20,000 times too fast. Its 20 activation energies are off by 7 kJ/mol (42%), which missed. In that order CCSD(T), which lacks that Ti case, is off by 6%, 16%, elevenfold, eightfold and 21%. Four more cases have no calculated rate. Nearly all the rates are of silanes and germanes, and none is of Mo, W, Ru, Rh or Ir, nor of an exchange between centres, a silylation, an addition to an oxo or a transfer of O.", "In 47 random cases with a rate, most of them small, a separate search from other random starts gave one over ten times higher in 1 (2%), by 300,000 times, and over ten times lower in 2.", "DFT refines only the potential's lowest saddle for a stage, unless that fails. ", "No site's model was checked against a measurement on a surface. So a small difference between two sites may be chance."], "molecules": {"Mo(cyclo[CH2CHCHCHCHCHCH])(CO)2": {"spin": "singlet", "charges_e": ["Mo +0.37"], "dipole_D": 3.88, "symmetry_number": 1}, "Si(CH3)(OSiH3)3": {"spin": "singlet", "reacting_bonds": ["Si–C 1.84 Å, order 1.22"], "charges_e": ["Si +0.57"], "dipole_D": 0.15, "symmetry_number": 3}, "Mo(cyclo[CH2CHCHCHCHCHCH])(Si(OSiH3)3)(CH3)(CO)2": {"spin": "singlet", "reacting_bonds": ["Mo–Si 2.53 Å, order 0.80", "Mo–C 2.27 Å, order 0.95"], "charges_e": ["Mo +0.32"], "dipole_D": 4.49, "symmetry_number": 1}}, "the_parted_bond_in_the_product": "Si–C 4.36 Å, order 0.00", "reaction_enthalpy_at_298_K_kJ_mol": {"ωB97M-V": -29.0, "PW6B95-D3(BJ)": -24.9, "PBE0-D3(BJ)": -24.7, "r²SCAN-D4": -19.5, "range": "9.5 kJ/mol, 39% of their mean size", "signs": "agree"}, "of_which_zero_point_kJ_mol": 6.0, "reaction_entropy_at_298_K_J_mol_K": -204.6, "ωB97M-V_reaction_free_energy_at_1_bar_kJ_mol": {"100 °C": 47.8, "200 °C": 68.6, "300 °C": 89.3, "400 °C": 109.8}, "paths": [{"whole_spin": "singlet", "tries": 248, "path": "The lowest found. A lower one may exist.", "stages": [{"saddle_between": "the reactants' complex and the product, by descents on the potential, whose saddle is like this one", "imaginary_mode_cm-1": "100i", "enthalpy_over_the_free_reactants_at_298_K_kJ_mol": {"ωB97M-V": 11.4, "PW6B95-D3(BJ)": 3.6, "PBE0-D3(BJ)": 8.0, "r²SCAN-D4": 14.7, "range": "11.1 kJ/mol, 118% of their mean size", "signs": "agree"}, "of_which_zero_point_kJ_mol": 8.0, "entropy_at_298_K_J_mol_K": -238.2, "parting": ["Si–C 1.98 Å, order 0.76"], "forming": ["Mo–Si 2.67 Å, order 0.42", "Mo–C 2.42 Å, order 0.39"], "charge_on_the_first_reactants_atoms_e": 0.21, "structure_Å": "Mo 0.00 0.00 0.00; C -0.53 0.26 2.22; H -1.09 1.10 2.65; C -1.33 -0.79 1.71; H -2.41 -0.68 1.85; C -0.88 -1.96 1.00; H -1.69 -2.51 0.51; C 0.40 -2.33 0.67; H 0.50 -3.17 -0.03; C 1.65 -1.89 1.40; H 1.66 -2.27 2.44; H 2.53 -2.31 0.89; C 1.76 -0.37 1.37; H 2.75 0.05 1.19; C 0.86 0.48 2.05; H 1.21 1.49 2.30; C 0.13 1.91 -0.37; O 0.27 3.04 -0.55; C 1.47 -0.06 -1.37; O 2.38 -0.08 -2.07; C -1.64 -0.64 -1.65; H -2.32 -1.46 -1.40; H -0.64 -1.06 -1.82; H -1.90 -0.24 -2.64; Si -2.38 0.97 -0.74; O -2.32 2.04 -1.98; Si -3.28 3.24 -2.55; H -3.89 2.80 -3.83; H -2.46 4.45 -2.79; H -4.36 3.56 -1.59; O -3.88 0.25 -0.67; Si -5.10 0.56 0.38; H -6.26 -0.27 -0.03; H -4.72 0.18 1.77; H -5.51 1.99 0.38; O -2.57 1.91 0.62; Si -2.43 3.44 1.17; H -1.25 3.54 2.08; H -3.65 3.76 1.96; H -2.28 4.42 0.07"}], "lowest_complexes_found": [{"what": "the reactants' complex", "enthalpy_over_the_free_reactants_at_298_K_kJ_mol": {"ωB97M-V": -123.7, "PW6B95-D3(BJ)": -121.8, "PBE0-D3(BJ)": -129.2, "r²SCAN-D4": -122.5, "range": "7.4 kJ/mol, 6% of their mean size", "signs": "agree"}, "entropy_at_298_K_J_mol_K": -211.0, "parting": ["Si–C 1.84 Å, order 1.22"], "forming": ["Mo–Si 4.39 Å, order 0.00", "Mo–C 4.74 Å, order 0.00"], "other_bonds_between_the_two": ["Mo–Si 2.49 Å, order 0.73", "Mo–H 1.73 Å, order 0.54", "C–Si 2.67 Å, order 0.13"], "charge_on_the_first_reactants_atoms_e": 0.24}]}], "rates": {"°C": [100, 200, 300, 400], "log10_rate_constant_cm3_per_molecule_and_s": {"ωB97M-V": [-20.4, -19.9, -19.5, -19.1], "PW6B95-D3(BJ)": [-19.3, -19.0, -18.7, -18.5], "PBE0-D3(BJ)": [-20.0, -19.5, -19.1, -18.9], "r²SCAN-D4": [-20.9, -20.2, -19.8, -19.4], "range": [1.6, 1.2, 1.1, 0.9]}, "ωB97M-V_log10_chance_per_collision": [-10.8, -10.3, -9.9, -9.6], "ωB97M-V_limited_at_300_°C_by": "a saddle", "ωB97M-V_tunnelling_factor_at_the_highest_saddle": [1.0, 1.0, 1.0, 1.0]}, "doubts": ["Some of these results are doubtful; see the notes after them."], "notes_on_the_results": {"doubts": ["The product's values are for its lowest isomer, whose new ligands are 131° apart. The path may end in a higher isomer that has them side by side, and no way between the two was sought."]}, "run_times": ["search over shapes, conformers and spins, with the learned potential OrbMol-v2, 2 runs (20 atoms): 109 to 135 s each on 4 vCPUs (AMD EPYC, Intel Xeon).", "ωB97X-D3(BJ) relaxations and vibrations, and single points in four functionals, in PySCF (20 atoms): 4,567 s on 8 vCPUs (AMD EPYC).", "ωB97X-D3(BJ) relaxations and vibrations, and single points in four functionals, in PySCF (20 atoms): 697 s on 16 vCPUs (AMD EPYC).", "search over shapes, conformers and spins, with the learned potential OrbMol-v2 (40 atoms): 719 s on 16 vCPUs (AMD EPYC).", "ωB97X-D3(BJ) relaxations and vibrations, and single points in four functionals, in PySCF, 2 runs (40 atoms): 27,271 to 31,422 s each on 32 vCPUs (AMD EPYC).", "search for a reaction's path, with the learned potential OrbMol-v2, 2 runs (40 atoms): 3,031 to 3,722 s each on 16 vCPUs (AMD EPYC).", "ωB97X-D3(BJ) saddle search and vibrations, and single points in four functionals, in PySCF (40 atoms): 13,880 s on 32 vCPUs (AMD EPYC).", "ωB97X-D3(BJ) relaxation of a complex, its vibrations, and single points in four functionals, in PySCF (40 atoms): 19,148 s on 32 vCPUs (AMD EPYC)."]}